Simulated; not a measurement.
{"series": "F at the grain boundaries of Ta (bcc)", "what_changes": "the boundary", "about": "These values are gathered from the members' own records, and the series may have further members that aren't given here. A pair of members is compared in the methods that have both. The methods disagree on it if two put it in opposite orders, each by more than any stated margin, and it's otherwise too close to tell if one is within that margin. Signs are counted likewise. A percentage is null where the mean size is within the margin. Agreement between methods doesn't show that they're right.", "quantities": [{"quantity": "segregation energy, in eV: the guest's lowest form at the boundary less its lowest in the bulk, so negative where it's bound", "methods_and_checks": ["r²SCAN relaxations, from a learned potential's search, with the other methods as single points on those structures, scaled to their own lattices. They're at 0 K, with one guest in a small periodic cell. In our tests on 14 cases in metals, twice the area moved the lowest segregation energy by 0.04 eV on average (6% of the mean size, and at most 0.20 eV), and the change in the work of separation by 0.05 eV on average (5% of the mean size, and at most 0.39 eV). Harder searches on other potentials found a form over 0.05 eV lower, in the bulk or at the boundary, in none of 40 random cases, and on the faces in 1 of 40. This sort missed its lab check, of segregation energies in metals. Differences between guests' enthalpies in one metal were off by 0.43 eV, or 139% of their measured size. The median of three of our higher-energy boundaries stood for a polycrystal. Ours is the lowest site's energy at 0 K, while a measurement is made hot, and averages over many sites."], "members": [{"member": "Σ3 (112)[1-10] symmetric tilt boundary", "r²SCAN": -0.27, "PBEsol": -0.3, "RPBE": -0.26}, {"member": "Σ5 (310)[001] symmetric tilt boundary", "r²SCAN": -1.05, "PBEsol": -1.17, "RPBE": -1.13}], "agreement": {"margin": 0.05, "all methods": {"on_each_member's_sign": {"agree": 2, "disagree": 0}, "on_each_pair's_order": {"agree": 1, "disagree": 0}}, "PBEsol against r²SCAN": {"on_each_member's_sign": {"agree": 2, "disagree": 0}, "on_each_pair's_order": {"agree": 1, "disagree": 0}, "mean_difference": -0.075, "mean_absolute_difference_as_percent_of_the_mean_size": 11.4, "mean_absolute_difference_in_changes_between_members_as_percent_of_their_mean_size": 11.5}, "RPBE against r²SCAN": {"on_each_member's_sign": {"agree": 2, "disagree": 0}, "on_each_pair's_order": {"agree": 1, "disagree": 0}, "mean_difference": -0.035, "mean_absolute_difference_as_percent_of_the_mean_size": 6.8, "mean_absolute_difference_in_changes_between_members_as_percent_of_their_mean_size": 11.5}}}]}